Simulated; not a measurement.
{"property": "segregation of a dopant, solute or vacancy to a planar fault", "host": "SiC", "host_structure": "4H", "fault": "triple Shockley stacking fault (5,3) on (0 0 0 1)", "guest": "In on a site of Si, at a charge of −1", "series": ["Guests on sites of Si at the triple Shockley stacking fault (5,3) on (0 0 0 1) in 4H-SiC"], "definition": "A segregation energy is that of the cell with the guest at a site, less that with it at the reference, 14.2 Å from the fault's middle. A negative one means that the fault binds the guest. The fault's numbers are Zhdanov's, counted towards the Si face. The cell has a uniform background of opposite charge, and no free carriers. The record is for this charge alone, which needn't be the stable one. The fault is polar: in r²SCAN an electron's potential energy steps by −0.251 eV across it, as the height rises towards the cation face. So a negative guest lies 0.251 eV higher anywhere below the fault, until free carriers screen the step. Its energies are shifted to count from the crystal on the other side, with the repeated cell's own field taken out. Every method takes r²SCAN's step, so they agree more than they otherwise would. The perfect crystal has two unlike sites, and the reference is the lower, which is hexagonal. Far from the fault the cubic one lies 0.035 eV higher in r²SCAN, and that much of such a site's energy isn't the fault's doing.", "method": "r²SCAN in VASP 6.6.1, with plane waves and PAW, in a fixed periodic cell of 288 sites, in which the faults lie 30 Å apart and the guest 10.7 Å from its images. The learned potential PET-MAD, which knows no charge, relaxed 24 starts, with the guest or its neighbours pushed off each site. r²SCAN relaxed every atom, from each ideal site, shaken and without symmetry. It took the PAW files C, Si and In_d, and our own optimiser moved the atoms. Any Bader charges are critic2's, on VASP's grid, and any moments are within the PAW spheres. The plane waves had a cutoff of 500 eV, with Gaussian smearing of 0.01 eV, and energies are taken to zero width. The k-mesh was 2×2×1, shifted off Γ. Each final structure was run with and without spin, unless it had closed shells and a gap of over 0.4 eV, and the lower state kept. HSE06 and PBEsol repeated the main sites as single points on r²SCAN's structures, at 500 and 500 eV. The structures were scaled by 1.001 for PBEsol, which brings the pure host to that functional's own volume. HSE06 began from r²SCAN's spin, at the one k-point (¼, ¼, ¼) and with a coarser grid for the orbitals, and its energies add r²SCAN's change from those to its own mesh and grid. There is no spin–orbit coupling, and no vibration or temperature. Neighbours are listed out to 2.30 Å, or to 1.22 times the nearest one's distance if that is more. The clean fault's and the perfect crystal's values are from smaller cells, with their own meshes and cutoffs. VASP's warning BRMIX is harmless where it comes from starting a charged cell with neutral atoms' densities.", "known_errors": "No segregation energy has been checked against a measurement. Wider or longer cells moved ten guests' energies by 0.003 eV (3%) on average, and at most by 0.019. A search with about three times the starts, and harder shakes, changed one of 32 cases drawn at random by over 0.01 eV: an interstitial H, by 0.08. None of those guests had a lone pair. Any checks and tests that are quoted were made in another program, our DFT code, on like cells. On 33 cases in semiconductors, the two programs' segregation energies differed on average by 0.005 eV (2%) in r²SCAN and 0.004 (2%) in HSE06, and at most by 0.04 of 1.5 eV.", "segregation_energy_on_the_site_nearest_the_fault's_middle_eV": {"r2SCAN": 0.144, "HSE06": 0.142, "PBEsol": 0.14}, "agreement": "The methods agree on the sign. They span 0.004, or 3% of their mean size.", "lowest_site_near_the_fault": {"height_ang": 1.57, "segregation_energy_eV": {"r2SCAN": 0.059, "HSE06": 0.058, "PBEsol": 0.059}}, "sites": [{"height_ang": -0.95, "segregation_energy_eV": {"r2SCAN": 0.144, "HSE06": 0.142, "PBEsol": 0.14}, "r2SCAN": {"without_the_guest": {"stacking": "cubic", "neighbours_ang": "4 C at 1.884"}, "neighbours_ang": "3 C at 2.120, 1 C at 2.131", "move_off_the_site_ang": 0.0, "bader_charge_e": 1.2, "gap_on_a_mesh_that_misses_the_band_edges_eV": 2.21}}, {"height_ang": 1.57, "segregation_energy_eV": {"r2SCAN": 0.059, "HSE06": 0.058, "PBEsol": 0.059}, "r2SCAN": {"without_the_guest": {"stacking": "hexagonal", "neighbours_ang": "3 C at 1.885, 1 C at 1.893"}, "neighbours_ang": "3 C at 2.122, 1 C at 2.131", "move_off_the_site_ang": 0.0, "bader_charge_e": 1.2, "gap_on_a_mesh_that_misses_the_band_edges_eV": 2.14}}, {"height_ang": -3.46, "segregation_energy_eV": {"r2SCAN": 0.215}, "r2SCAN": {"without_the_guest": {"stacking": "cubic", "neighbours_ang": "3 C at 1.883, 1 C at 1.888"}, "neighbours_ang": "3 C at 2.120, 1 C at 2.129", "move_off_the_site_ang": 0.0, "bader_charge_e": 1.2, "gap_on_a_mesh_that_misses_the_band_edges_eV": 2.13}}, {"height_ang": 4.09, "segregation_energy_eV": {"r2SCAN": 0.102}, "r2SCAN": {"without_the_guest": {"stacking": "cubic", "neighbours_ang": "4 C at 1.884"}, "neighbours_ang": "4 C at 2.127", "move_off_the_site_ang": 0.01, "bader_charge_e": 1.2, "gap_on_a_mesh_that_misses_the_band_edges_eV": 2.01}}, {"height_ang": -13.53, "segregation_energy_eV": {"r2SCAN": 0.286}, "r2SCAN": {"without_the_guest": {"stacking": "cubic", "neighbours_ang": "4 C at 1.884"}, "neighbours_ang": "4 C at 2.127", "move_off_the_site_ang": 0.01, "bader_charge_e": 1.2, "gap_on_a_mesh_that_misses_the_band_edges_eV": 1.85}}, {"height_ang": 14.15, "role": "the reference", "stands_at_eV": 0.0, "r2SCAN": {"without_the_guest": {"stacking": "hexagonal", "neighbours_ang": "3 C at 1.885, 1 C at 1.892"}, "neighbours_ang": "3 C at 2.122, 1 C at 2.129", "move_off_the_site_ang": 0.01, "bader_charge_e": 1.2, "gap_on_a_mesh_that_misses_the_band_edges_eV": 1.83}}], "clean_fault_r2SCAN": {"energy_mJ_per_m2": -3.8, "expansion_along_the_normal_ang": -0.014, "volume_for_each_site_ang3": 10.31}, "perfect_crystal_r2SCAN": {"space_group": "P6_3mc (186)", "unstrained_cell_to_which_the_indices_refer": {"a_ang": 3.076, "b_ang": 3.076, "c_ang": 10.071, "alpha": 90.0, "beta": 90.0, "gamma": 120.0}, "bulk_modulus_at_fixed_shape_and_sites_GPa": 228, "unstrained_gap_on_its_own_denser_mesh_eV": 2.61}, "structures_r2SCAN": {"about": "The atoms are those nearest the guest, in Å from it, with z along the fault's normal.", "cell_ang": [[9.228, -5.328, 0.0], [0.0, 10.655, 0.0], [-1.538, -0.888, 30.199]], "at_a_height_of_-0.95_ang": ["In 0.000 0.000 0.000", "C -1.730 -0.999 -0.711", "C 0.000 1.997 -0.711", "C 1.729 -0.999 -0.711", "C 0.000 0.000 2.131", "Si 1.536 2.702 -0.017", "Si 3.107 -0.021 -0.017", "Si -1.572 -2.681 -0.017", "Si 1.571 -2.681 -0.017", "Si -3.108 -0.021 -0.017", "Si -1.536 2.702 -0.017", "Si -0.001 1.813 -2.534", "Si -1.542 0.890 2.556", "Si 1.569 -0.907 -2.534", "Si -1.571 -0.907 -2.533", "Si 0.000 -1.781 2.557", "Si 1.542 0.890 2.557"], "at_the_reference": ["In 0.000 0.000 0.000", "C -1.729 -0.998 -0.720", "C 1.728 -0.998 -0.720", "C 0.000 1.996 -0.720", "C 0.001 0.001 2.129", "Si 3.107 -0.024 -0.021", "Si -1.575 -2.679 -0.021", "Si 1.574 -2.679 -0.021", "Si -3.107 -0.024 -0.021", "Si -1.533 2.703 -0.021", "Si 1.532 2.703 -0.021", "Si -1.541 -0.889 2.555", "Si 1.542 -0.889 2.555", "Si 0.000 1.780 2.555", "Si 1.568 -0.907 -2.541", "Si -0.001 1.812 -2.541", "Si -1.571 -0.906 -2.541"]}, "run_times": ["r²SCAN relaxation of the perfect crystal, in VASP (8 atoms): 614 s on 16 vCPUs (AMD EPYC).", "r²SCAN relaxation of a fault, with single points of it and of the perfect crystal, in VASP, 2 runs (24 to 48 atoms): 585 to 2,014 s each on 32 vCPUs (AMD EPYC, Intel Xeon).", "a search of a guest's sites and forms on the learned potential PET-MAD (288 atoms): 105 s on 16 vCPUs (Intel Xeon).", "r²SCAN runs of the wide cell without a guest, in VASP, 2 runs (288 atoms): 1,130 to 6,563 s each on 32 vCPUs (AMD EPYC).", "r²SCAN relaxation and single point of a guest at one site, in VASP, 6 runs (288 atoms): 4,028 to 6,560 s each on 32 vCPUs (AMD EPYC, Intel Xeon).", "HSE06 single points on r²SCAN's structures, in VASP, 3 runs (288 atoms): 2,772 to 2,882 s each on 32 vCPUs (AMD EPYC, Intel Xeon).", "PBEsol search for the perfect crystal's volume, in VASP (8 atoms): 41 s on 16 vCPUs (AMD EPYC).", "PBEsol single points on r²SCAN's structures, in VASP, 3 runs (288 atoms): 390 to 495 s each on 32 vCPUs (AMD EPYC, Intel Xeon)."]}